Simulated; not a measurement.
{"formula": "Ca3Al2(SeO3)6", "space_group": "R-3c", "property": "effective masses", "method": {"name": "r²SCAN without spin–orbit coupling or phonons, as the bare bands' conductivity masses, averaged over each edge's carriers at 300 K", "program": "The DFT code and BoltzTraP2 26.3.1", "known_error": "We have no test on bands as narrow as its holes', whose masses depend strongly on the functional, and whose real carriers often hop as small polarons, while in our tests the electrons' masses of 12 semiconductors were 8% off HSE06's."}, "notes": ["A carrier's mass is the harmonic mean over directions.", "The distance to the next band is the least at one k-point, among the states within 0.1 eV of the edge.", "Coordinates of k are in the reciprocal axes of the conventional cell.", "The remaining notes are on the crystal's structure and ground state.", "The gap in r²SCAN is typically 20 to 30% too narrow, by our tests."], "values": {"electron_mass_mₑ": 1.7, "electron_masses_by_direction_mₑ": {"in the ab plane": 1.4, "along c": 3.0}, "electron_density_of_states_mass_mₑ": 1.7, "effective_density_of_conduction_states_at_300_K_per_cm3": 5.7e+19, "conduction_bottom_at": "Γ", "distance_to_the_next_conduction_band_eV": 0.0, "hole_mass_mₑ": 13, "hole_masses_by_direction_mₑ": {"in the ab plane": 12, "along c": 18}, "hole_density_of_states_mass_mₑ": 12, "effective_density_of_valence_states_at_300_K_per_cm3": 1.1e+21, "valence_top_at": "zone-boundary point k = (0, 0.5, 1)", "distance_to_the_next_valence_band_eV": 0.0}, "structure": {"cell": {"a": 8.452, "c": 38.106}, "sites": [["Ca", "18e", 0.4112, 0, 0.25], ["Al", "6a", 0, 0, 0.25], ["Al", "6b", 0, 0, 0], ["Se", "36f", 0.0058, 0.2905, 0.8039], ["O", "36f", 0.0504, 0.1982, 0.0305], ["O", "36f", 0.057, 0.2263, 0.3899], ["O", "36f", 0.0925, 0.213, 0.2207]], "relaxed_in": "r²SCAN", "starting_structure": "a guess, made by putting other elements into another crystal's structure, and relaxing or resizing it with learned potentials"}, "ground_state": {"method": "r²SCAN", "program": "dft", "energy_above_hull_meV_per_atom": 0, "magnetic_order": "none"}, "run_times": {"this_property": ["r²SCAN single point with band energies, 5 runs (58 atoms, 16 k-points): from 17 s (bands at 16 k-points) to 8.3 min (bands at 320 k-points) on 16 vCPUs, summing to 13 min.", "BoltzTraP2, band interpolation and Boltzmann transport (58 atoms, 12 bands, 109 irreducible k-points): 4 s on 4 vCPUs (AMD EPYC).", "Together these used 3.3 vCPU-hours."]}}